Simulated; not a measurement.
{"property": "local vibrational modes of a defect", "host": "hexagonal La₂O₃", "formula": "La2O3", "defect": "an interstitial H paired with an interstitial H", "symbol": "H_i–H_i", "charge": "+2", "space_group_of_the_host": "P-3m1", "series": ["Local modes of an interstitial H paired with another defect, in hexagonal La₂O₃", "Local modes of H_i–H_i in hexagonal La₂O₃, by charge", "Local modes of H_i–H_i(+2) across hosts"], "method": "Every value is calculated by DFT, and not measured, in the plane-wave PAW program VASP 6.6.1, and is in the meta-GGA r²SCAN unless it's under another method's name. The cell has 70 sites, on the lattice of r²SCAN in our DFT code, with one mean-value k-point, a cutoff of 500 eV and the PAW files H_GW, La_GW and O_GW_new. Its charge has a uniform background, and its forces no correction for that. Each run began with a rough one in PBEsol, from neutral atoms, whose mismatch in charge can set off a BRMIX warning there. The form and spin that it starts from were the lowest at this charge in HSE06, in a search of many sites, shapes and spins in our DFT code, on an earlier build, in which this charge is stable for some Fermi levels. That leaves out states whose carrier spreads into the host's bands. Such a search misses a lower form in about 4% of cases. r²SCAN relaxed that start, and moved each light atom (H#1 and H#2) by ±0.02 Å along three axes. The other force constants began as the perfect supercell's in r²SCAN, with guessed springs for new bonds. Those that a local mode needs were then calculated, by further moves along it, until at least 95% of it lay along calculated moves. That analysis is by our own code. To compare methods, the screened hybrid HSE06 and the GGAs PBEsol and RPBE were each set to relax the defect in that cell, and to move it there along the highest of those modes, up to three (only the highest of a degenerate set), allowing for a small change in their shape. All keep that one lattice. Each method's own would change its values. There is no dispersion term, spin–orbit coupling, temperature or zero-point expansion of the lattice.", "lab_check": "For modes of H, r²SCAN passed a check against 43 measured lines, mostly stretches, in Si, Ge, III–V and II–VI compounds and oxides. Taking the anharmonic fundamental where one is given, it was 3.3% off on average and 12% at worst, and its changes between defects in one host were 15% off, with the right sign in all 61 that were over 3%. Ten of those stretches have only a harmonic value, which was 5% too high on average. With the same anharmonic shifts, HSE06 was about 4% off (mostly too high), PBEsol 6% (mostly too low) and RPBE 3%. Over both H and heavier atoms, 45 isotope shifts were 4.6% off. Most of the measured lines were read in abstracts, reviews and tables, and no mode in a gap of the host's bands was among them.", "known_error": "In 95 defects in oxides, nitrides and other crystals with wide gaps, a cell of about twice this size changed local modes by 0.5% on average and 2.6% at most, but for one that relaxed otherwise. A 2×2×2 k-mesh changed those of about 120 defects by 0.2% on average and 3% at most. Harder PAW files at 950 eV changed 115 defects' modes by 0.5% on average and 7% at most. Moving every atom changed three defects' by at most 0.2%. A mode near a band's edge can count as local in one cell and not in another, and one can be missed if it's weakly localised, above all in a gap, or if it lies mostly on a displaced neighbour. Under 1,000 cm⁻¹ HSE06's values, which come from its forces, are now and then rough. ", "definitions": "A local mode here lies outside the perfect crystal's phonon bands (over 1% above their top, or in a gap and 2.5% clear of them), and has at least 30% of its kinetic energy on the light atoms and their neighbours. The defect's other atoms may have modes of their own, which are given apart, and only where they were calculated and lie over 2% above the bands. The point group is that of the atoms within about 3 Å of the defect, to 0.05 Å. Modes that it makes degenerate are given as one, at their mean, since the cell's shape and its k-points can split them, and can lower the point group too. Wavenumbers are harmonic unless they're called anharmonic, and are for each element's commonest isotope. Whether a mode shows in infrared absorption or Raman scattering isn't calculated. A light atom's force constants and own wavenumbers are with every other atom held, along its three principal axes, and aren't lines of a spectrum. Its quartiles are those of the wavenumbers among which its kinetic energy along that axis is shared once all atoms move. Inside the host's bands these are rough, since they rest mostly on the perfect crystal's force constants, and are no sharp lines. A small v is a vacancy.", "structure_in_r²SCAN": {"shape": "One O lies between the sites, with 2 H at 1.68 to 1.69 Å, 4 La at 2.40 to 2.67 Å and 3 O at 2.66 to 2.94 Å. One H lies between the sites, with 1 O at 0.99 Å. One H lies between the sites, with 1 O at 0.99 Å. A 4-fold site of O is empty, 1.13 Å from the O, 2.43 Å from the H and 2.46 Å from the H.", "point_group": "C1, but within 0.15 Å of Cs", "atoms_Å": {"H#1": "0.000 0.000 0.000", "H#2": "1.364 -2.398 0.007", "O#3": "1.464 -3.259 0.479", "O#4": "-0.724 0.505 0.445", "La#5": "-0.776 -2.010 -1.206", "La#6": "3.547 -1.828 -1.089", "La#7": "1.563 1.627 -1.097", "La#8": "1.529 -0.710 1.959", "O#9": "1.261 -0.861 -0.690"}, "largest_force_left_eV/Å": 0.009}, "electrons_in_r²SCAN": {"net_spin_μB": 0, "least_gap_within_one_spin_at_the_k_point_eV": 4.32, "energies_of_other_net_spins_above_it_unrelaxed_eV": {"2 μB": 4.34}}, "top_of_the_host's_phonon_bands_in_r²SCAN": "552 cm⁻¹, from the force constants of a perfect cell of 120 sites. Those lack the long-range field of the longest longitudinal optical waves, which may lie higher, or in a gap. Without that field a gap among the optical bands can also close, and a mode in it then isn't listed.", "local_modes": [{"r²SCAN_wavenumber_cm⁻¹": 3179, "degeneracy": 1, "lies": "476% above the host's phonon bands", "motion": "It's shared by H#1 and H#2.", "shares_of_its_kinetic_energy": {"H#2": 0.68, "H#1": 0.25, "O#3": 0.05}, "moves_for_a_longest_of_1": {"H#1": "0.44 -0.31 -0.28", "H#2": "-0.11 0.86 -0.49", "O#3": "0.01 -0.06 0.03"}, "changes_of_bonds_with_those_moves": {"H#1–O#4": 0.64, "H#1–La#5": -0.25, "H#1–La#7": -0.2, "H#1–La#8": -0.13, "H#2–O#3": 1.07, "H#2–La#5": -0.47, "H#2–La#6": -0.31, "H#2–La#8": -0.18}, "direction_of_H#2's_move": "60° from the c axis", "isotopes_in_r²SCAN": [{"change": "D in place of H at H#1 and H#2", "wavenumber_cm⁻¹": 2322, "shift_cm⁻¹": -856.6, "ratio_of_H's_to_D's": 1.369}, {"change": "¹⁸O in place of ¹⁶O at O#3", "wavenumber_cm⁻¹": 3171, "shift_cm⁻¹": -8.2}], "by_method_cm⁻¹": {"r²SCAN": 3179, "HSE06": 3281, "PBEsol": 2924, "RPBE": 3095}, "methods'_range_as_%_of_their_mean": 11.4}, {"r²SCAN_wavenumber_cm⁻¹": 3107, "degeneracy": 1, "lies": "463% above the host's phonon bands", "motion": "It's shared by H#1 and H#2.", "shares_of_its_kinetic_energy": {"H#1": 0.68, "H#2": 0.25, "O#4": 0.05}, "moves_for_a_longest_of_1": {"H#1": "0.72 -0.51 -0.46", "H#2": "0.07 -0.52 0.30", "O#4": "-0.05 0.03 0.03"}, "changes_of_bonds_with_those_moves": {"H#1–O#4": 1.07, "H#1–La#5": -0.42, "H#1–La#7": -0.32, "H#1–La#8": -0.22, "H#2–O#3": -0.64, "H#2–La#5": 0.29, "H#2–La#6": 0.19, "H#2–La#8": 0.11}, "direction_of_H#1's_move": "63° from the c axis", "isotopes_in_r²SCAN": [{"change": "D in place of H at H#1 and H#2", "wavenumber_cm⁻¹": 2271, "shift_cm⁻¹": -835.9, "ratio_of_H's_to_D's": 1.368}, {"change": "¹⁸O in place of ¹⁶O at O#4", "wavenumber_cm⁻¹": 3098, "shift_cm⁻¹": -8.9}], "by_method_cm⁻¹": {"r²SCAN": 3107, "HSE06": 3219, "PBEsol": 2843, "RPBE": 3026}, "methods'_range_as_%_of_their_mean": 12.3}, {"r²SCAN_wavenumber_cm⁻¹": 1198, "degeneracy": 1, "lies": "117% above the host's phonon bands", "motion": "H#1 moves across its bond to O#4: a bend, or wag.", "shares_of_its_kinetic_energy": {"H#1": 0.92, "H#2": 0.06}, "moves_for_a_longest_of_1": {"H#1": "0.63 0.77 0.14", "H#2": "0.26 0.03 0.00"}, "changes_of_bonds_with_those_moves": {"H#1–La#5": 0.89, "H#1–La#7": -0.83, "H#1–La#8": -0.26, "H#2–La#5": 0.22, "H#2–La#6": -0.23}, "direction_of_H#1's_move": "82° from the c axis", "isotopes_in_r²SCAN": [{"change": "D in place of H at H#1 and H#2", "wavenumber_cm⁻¹": 855, "shift_cm⁻¹": -343.6, "ratio_of_H's_to_D's": 1.402}], "by_method_cm⁻¹": {"r²SCAN": 1198, "HSE06": 1194, "PBEsol": 1180, "RPBE": 1166}, "methods'_range_as_%_of_their_mean": 2.8}, {"r²SCAN_wavenumber_cm⁻¹": 1172, "degeneracy": 1, "lies": "112% above the host's phonon bands", "motion": "H#2 moves across its bond to O#3: a bend, or wag.", "shares_of_its_kinetic_energy": {"H#2": 0.92, "H#1": 0.07}, "moves_for_a_longest_of_1": {"H#1": "-0.18 -0.19 -0.07", "H#2": "0.98 0.18 0.10"}, "changes_of_bonds_with_those_moves": {"H#1–La#5": -0.24, "H#1–La#7": 0.2, "H#1–La#8": 0.1, "H#2–La#5": 0.86, "H#2–La#6": -0.85, "H#2–La#8": -0.26}, "direction_of_H#2's_move": "84° from the c axis", "isotopes_in_r²SCAN": [{"change": "D in place of H at H#1 and H#2", "wavenumber_cm⁻¹": 834, "shift_cm⁻¹": -338.0, "ratio_of_H's_to_D's": 1.405}]}, {"r²SCAN_wavenumber_cm⁻¹": 991, "degeneracy": 1, "lies": "80% above the host's phonon bands", "motion": "It's shared by H#1 and H#2.", "shares_of_its_kinetic_energy": {"H#1": 0.8, "H#2": 0.17}, "moves_for_a_longest_of_1": {"H#1": "-0.28 0.38 -0.88", "H#2": "0.04 -0.22 -0.40"}, "changes_of_bonds_with_those_moves": {"H#1–La#5": -0.21, "H#1–La#7": -0.46, "H#1–La#8": 0.94, "H#2–La#5": -0.12, "H#2–La#6": -0.16, "H#2–La#8": 0.44}, "direction_of_H#1's_move": "28° from the c axis", "isotopes_in_r²SCAN": [{"change": "D in place of H at H#1 and H#2", "wavenumber_cm⁻¹": 714, "shift_cm⁻¹": -277.1, "ratio_of_H's_to_D's": 1.388}]}, {"r²SCAN_wavenumber_cm⁻¹": 964, "degeneracy": 1, "lies": "75% above the host's phonon bands", "motion": "It's shared by H#1 and H#2.", "shares_of_its_kinetic_energy": {"H#2": 0.81, "H#1": 0.17}, "moves_for_a_longest_of_1": {"H#1": "0.11 -0.20 0.40", "H#2": "0.18 -0.46 -0.87"}, "changes_of_bonds_with_those_moves": {"H#1–La#7": 0.24, "H#1–La#8": -0.42, "H#2–La#5": -0.19, "H#2–La#6": -0.44, "H#2–La#8": 0.95}, "direction_of_H#2's_move": "30° from the c axis", "isotopes_in_r²SCAN": [{"change": "D in place of H at H#1 and H#2", "wavenumber_cm⁻¹": 690, "shift_cm⁻¹": -274.7, "ratio_of_H's_to_D's": 1.398}]}], "light_atoms_in_r²SCAN": [{"atom": "H#1", "neighbours_Å": {"O#4": 0.989, "La#5": 2.469, "La#7": 2.509, "La#8": 2.585}, "nearest_N_O_or_F_that_it_faces": "O#9, at 1.68 Å from it and 2.66 Å from O#4, with an angle of 178° at the H", "principal_axes": [{"axis": "-0.72 0.51 0.46", "force_constant_eV/Å²": 33.8, "own_wavenumber_cm⁻¹": 3021, "quartiles_cm⁻¹": [3110, 3110, 3110]}, {"axis": "0.63 0.76 0.14", "force_constant_eV/Å²": 5.24, "own_wavenumber_cm⁻¹": 1190, "quartiles_cm⁻¹": [1200, 1200, 1200]}, {"axis": "0.28 -0.39 0.88", "force_constant_eV/Å²": 3.53, "own_wavenumber_cm⁻¹": 976, "quartiles_cm⁻¹": [990, 990, 990]}], "harmonic_zero_point_energy_saved_by_D_meV": 92}, {"atom": "H#2", "neighbours_Å": {"O#3": 0.988, "La#5": 2.49, "La#6": 2.509, "La#8": 2.587}, "nearest_N_O_or_F_that_it_faces": "O#9, at 1.69 Å from it and 2.68 Å from O#3, with an angle of 175° at the H", "principal_axes": [{"axis": "-0.11 0.86 -0.49", "force_constant_eV/Å²": 34.6, "own_wavenumber_cm⁻¹": 3054, "quartiles_cm⁻¹": [3110, 3180, 3180]}, {"axis": "0.98 0.18 0.09", "force_constant_eV/Å²": 5.05, "own_wavenumber_cm⁻¹": 1167, "quartiles_cm⁻¹": [1170, 1170, 1170]}, {"axis": "-0.17 0.47 0.86", "force_constant_eV/Å²": 3.4, "own_wavenumber_cm⁻¹": 958, "quartiles_cm⁻¹": [960, 960, 960]}], "harmonic_zero_point_energy_saved_by_D_meV": 92}], "bonds_by_method_Å": {"H#1–O#4": {"r²SCAN": 0.989, "HSE06": 0.984, "PBEsol": 1.012, "RPBE": 0.997}, "H#1···O#9": {"r²SCAN": 1.676, "HSE06": 1.685, "PBEsol": 1.633, "RPBE": 1.68}, "H#2–O#3": {"r²SCAN": 0.988, "HSE06": 0.983, "PBEsol": 1.011, "RPBE": 0.996}, "H#2···O#9": {"r²SCAN": 1.691, "HSE06": 1.699, "PBEsol": 1.647, "RPBE": 1.697}}, "host_crystal": {"primitive_cell_Å": ["3.9352 0.0000 0.0000", "-1.9676 3.4080 0.0000", "0.0000 0.0000 6.1270"], "supercell_matrices": {"70 sites": [[2, -1, 0], [-1, -3, -1], [1, 3, -1]]}}, "run_times": ["r²SCAN relaxation, force constants and local modes, in VASP, in the small cell (72 atoms): 8,226 s on 16 vCPUs (AMD EPYC).", "HSE06 relaxation and displacements, in VASP, in the small cell (72 atoms): 5,385 s on 32 vCPUs (Intel Xeon).", "PBEsol relaxation and displacements, in VASP, in the small cell (72 atoms): 1,525 s on 16 vCPUs (AMD EPYC).", "RPBE relaxation and displacements, in VASP, in the small cell (72 atoms): 1,286 s on 16 vCPUs (AMD EPYC).", "r²SCAN single point at another spin, in VASP, in the small cell (72 atoms): 800 s on 16 vCPUs (AMD EPYC)."]}